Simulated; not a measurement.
{"title": "Ordered monolayers of R–NH₂ (R = 1H,1H,2H,2H-perfluorodecyl) on bare Au(111)", "method": "Plane-wave PAW DFT in VASP 6.6.1, at 0 K with no vibrations. rev-vdW-DF2 relaxed the structures, and r²SCAN+rVV10, optB88-vdW and BEEF-vdW are single points on those. The three vdW-DFs use VASP's recommended PAW datasets at 500 eV, and r²SCAN+rVV10 harder ones at 600 eV. The single points have real-space projectors, a dipole correction and on a metal a finer mesh of k-points than the relaxations. Smearing is Gaussian, of 0.15 eV on a metal and otherwise 0.03, and energies are extrapolated to none. At each density, rigid molecules with extended chains were packed from random starts, the learned potential PET-MAD-S with D3 relaxed and varied the best of those, and DFT relaxed the lowest few. The free molecule is the lowest of up to four conformers, with its chain extended.", "known_errors": "This kind of calculation missed our marks against measured monolayers, each of which was compared at its measured density, or else at the one with the lowest energy per molecule. For 33 layers the change of work function was off by 0.5 to 0.6 eV (69 to 87%, by the functional), mostly too negative, which is about as poor as guessing one value. Only 8 of those were measured from a clean face, and there rev-vdW-DF2 was off by 0.4 eV (56%). The tilts of 22 were off by 23° (109%), mostly too large. The thicknesses of 13 were off by 18%, and the densities of 18 by 19%, both mostly too small. The energies are unchecked. A second, harder search of 55 random layers found a packing over 0.1 eV lower for 3 of them, by up to 0.3 eV (16%). It moved their changes of work function, which depend strongly on the packing, by about 0.14 eV (12%) on average, and by up to 1.6 eV. Finer k-points moved 16 layers' energies by at most 0.02 eV (0.3% on average). The layer is a perfect crystal with at most three molecules in its cell, on a flat face. So small a cell can space the heads unevenly, which overstates a layer's crowding. A real layer has disordered chains, domains and pinholes, and may rebuild the face, as thiolates do on Cu, Ag and Au by binding adatoms. The search started from the stated form of the head, with acidic protons free to move, so another form may be lower. No barrier to forming the layer, or to its falling apart, was calculated. The energies leave out the entropy that a gas loses on binding, and any solvent, so they don't by themselves say which density forms. ", "face": {"name": "bare Au(111)", "made": "The slab was cut from the bulk crystal, with 4 atomic layers. The lowest 2 are held at the bulk's places. It keeps the lattice constants of r²SCAN+rVV10, and was relaxed again in each layer's own cell.", "caveat": "The slab lacks the real face's herringbone reconstruction."}, "molecule": {"formula": "C₁₀H₆F₁₇N", "smiles": "NCCC(F)(F)C(F)(F)C(F)(F)C(F)(F)C(F)(F)C(F)(F)C(F)(F)C(F)(F)F", "R": "1H,1H,2H,2H-perfluorodecyl"}, "equation": "R–NH₂ → RNH₂*", "notation": "* marks what is on the face, and a negative energy is downhill from the clean face and the gas. A tilt is from the face's normal, and the thickness runs from the clean face's highest atom to each molecule's highest, both other than H, and is averaged over the cell's molecules. The change of work function is that of the vacuum level over the face, against that under the slab.", "layers": [{"molecules_per_nm²": 3.43, "area_per_molecule_Å²": 29.1, "molecules_in_the_cell": 1, "k_points": "8×8", "energy_of_the_equation_per_molecule_eV": {"rev-vdW-DF2": -1.29, "r²SCAN+rVV10": -1.61, "optB88-vdW": -1.82, "BEEF-vdW": -1.08}, "energy_per_area_in_rev-vdW-DF2_eV_per_nm²": -4.4, "change_of_work_function_eV": {"rev-vdW-DF2": -0.98, "r²SCAN+rVV10": -0.94, "optB88-vdW": -0.96, "BEEF-vdW": -0.85}, "work_function_of_the_clean_slab_eV": {"rev-vdW-DF2": 5.47, "r²SCAN+rVV10": 5.28, "optB88-vdW": 5.49, "BEEF-vdW": 5.37}, "tilt_of_each_tail_degrees": [37], "thickness_Å": 13.4, "gauche_bonds_within_the_cell's_tails": 0, "each_molecule's_bonds_to_the_face_Å": ["N–Au 2.40"], "packings_relaxed_with_the_potential": 76, "DFT's_other_packings_above_it_eV_per_molecule": [0.01, 0.04]}, {"molecules_per_nm²": 2.75, "area_per_molecule_Å²": 36.4, "molecules_in_the_cell": 1, "k_points": "6×9", "energy_of_the_equation_per_molecule_eV": {"rev-vdW-DF2": -1.33, "r²SCAN+rVV10": -1.66, "optB88-vdW": -1.84, "BEEF-vdW": -1.09}, "energy_per_area_in_rev-vdW-DF2_eV_per_nm²": -3.7, "change_of_work_function_eV": {"rev-vdW-DF2": -1.26, "r²SCAN+rVV10": -1.23, "optB88-vdW": -1.24, "BEEF-vdW": -1.15}, "work_function_of_the_clean_slab_eV": {"rev-vdW-DF2": 5.47, "r²SCAN+rVV10": 5.28, "optB88-vdW": 5.49, "BEEF-vdW": 5.37}, "tilt_of_each_tail_degrees": [51], "thickness_Å": 11.4, "gauche_bonds_within_the_cell's_tails": 0, "each_molecule's_bonds_to_the_face_Å": ["N–Au 2.43"], "packings_relaxed_with_the_potential": 80, "DFT's_other_packings_above_it_eV_per_molecule": [0.05, 0.07]}, {"molecules_per_nm²": 2.29, "area_per_molecule_Å²": 43.7, "molecules_in_the_cell": 1, "k_points": "6×7", "energy_of_the_equation_per_molecule_eV": {"rev-vdW-DF2": -1.4, "r²SCAN+rVV10": -1.65, "optB88-vdW": -1.82, "BEEF-vdW": -1.16}, "energy_per_area_in_rev-vdW-DF2_eV_per_nm²": -3.2, "change_of_work_function_eV": {"rev-vdW-DF2": -0.97, "r²SCAN+rVV10": -0.94, "optB88-vdW": -0.94, "BEEF-vdW": -0.87}, "work_function_of_the_clean_slab_eV": {"rev-vdW-DF2": 5.47, "r²SCAN+rVV10": 5.28, "optB88-vdW": 5.47, "BEEF-vdW": 5.37}, "tilt_of_each_tail_degrees": [55], "thickness_Å": 10.4, "gauche_bonds_within_the_cell's_tails": 0, "each_molecule's_bonds_to_the_face_Å": ["N–Au 2.41"], "packings_relaxed_with_the_potential": 80, "DFT's_other_packings_above_it_eV_per_molecule": [0.03]}], "between_the_densities": {"molecules_per_nm²_with_the_lowest_energy_per_molecule": {"rev-vdW-DF2": 2.29, "r²SCAN+rVV10": 2.75, "optB88-vdW": 2.75, "BEEF-vdW": 2.29}, "one_density_is_within_0.05_eV_of_the_lowest_in_every_method": true, "energy_of_each_added_molecule_eV": {"from 2.29 to 2.75 per nm²": {"rev-vdW-DF2": -1.0, "r²SCAN+rVV10": -1.7, "optB88-vdW": -1.9, "BEEF-vdW": -0.7}, "from 2.75 to 3.43 per nm²": {"rev-vdW-DF2": -1.1, "r²SCAN+rVV10": -1.4, "optB88-vdW": -1.7, "BEEF-vdW": -1.1}}, "note": "An added molecule's energy is a small difference between two layers, which magnifies their errors several times."}, "structure_of_one_layer": {"molecules_per_nm²": 3.43, "cell_Å": [[5.799, 0.0, 0.0], [2.899, 5.022, 0.0], [0.0, 0.0, 42.0]], "atoms_Å": ["Au 4.35 4.18 1.00 held", "Au 5.80 3.35 3.37 held", "Au 7.26 2.52 5.74", "Au 2.93 1.68 8.15", "Au 2.90 1.67 1.00 held", "Au 4.35 0.84 3.37 held", "Au 5.79 -0.00 5.75", "Au 4.38 4.19 8.16", "Au 7.25 4.18 1.00 held", "Au 2.90 3.35 3.37 held", "Au 4.36 2.52 5.73", "Au 5.83 1.69 8.16", "Au 5.80 1.67 1.00 held", "Au 1.45 0.84 3.37 held", "Au 2.91 0.00 5.74", "Au 7.31 4.21 8.19", "N -1.80 9.18 10.56", "C -1.18 8.11 11.37", "C 0.19 8.52 11.91", "C 0.08 9.45 13.11", "F -0.85 8.97 14.00", "F -0.36 10.71 12.71", "C 1.43 9.64 13.88", "F 1.99 8.40 14.05", "F 2.26 10.38 13.08", "C 1.32 10.33 15.29", "F 0.74 11.55 15.12", "F 0.52 9.55 16.08", "C 2.69 10.51 16.05", "F 3.25 9.29 16.20", "F 3.50 11.30 15.28", "C 2.55 11.18 17.47", "F 1.72 10.41 18.23", "F 2.01 12.42 17.32", "C 3.92 11.33 18.25", "F 4.76 12.10 17.50", "F 4.47 10.09 18.40", "C 3.79 11.98 19.67", "F 3.29 13.24 19.54", "F 2.95 11.23 20.44", "C 5.14 12.10 20.46", "F 6.05 12.82 19.76", "F 4.89 12.73 21.63", "F 5.66 10.88 20.72", "H -1.65 10.11 10.95", "H -2.81 9.03 10.46", "H -1.04 7.23 10.71", "H -1.83 7.80 12.20", "H 0.73 7.62 12.23", "H 0.78 9.01 11.11"]}, "run_times": ["rev-vdW-DF2 relaxation of a molecule in VASP, with the learned potential PET-MAD-S choosing the steps, 2 runs (34 atoms): 573 to 950 s each on 32 vCPUs (AMD EPYC, Intel Xeon).", "single points of a molecule in VASP, in rev-vdW-DF2, optB88-vdW, BEEF-vdW (34 atoms): 1,063 s on 32 vCPUs (AMD EPYC).", "single points of a molecule in VASP, in r²SCAN+rVV10 (34 atoms): 461 s on 32 vCPUs (AMD EPYC).", "search over packings with the learned potential PET-MAD-S and D3, 3 runs (50 to 58 atoms): 269 to 358 s each on 16 vCPUs (AMD EPYC).", "rev-vdW-DF2 relaxation in VASP, with the learned potential PET-MAD-S choosing the steps, 11 runs (16 to 50 atoms): 512 to 2,743 s each on 16 vCPUs (AMD EPYC, Intel Xeon).", "single points in VASP, in rev-vdW-DF2, optB88-vdW, BEEF-vdW, 6 runs (16 to 50 atoms): 1,363 to 2,204 s each on 16 vCPUs (AMD EPYC, Intel Xeon).", "single points in VASP, in r²SCAN+rVV10, 6 runs (16 to 58 atoms): 1,688 to 5,012 s each on 32 vCPUs (AMD EPYC, Intel Xeon).", "single points in VASP, in rev-vdW-DF2, with spin (50 atoms): 982 s on 16 vCPUs (AMD EPYC).", "rev-vdW-DF2 relaxation in VASP, with the learned potential PET-MAD-S choosing the steps, 6 runs (54 to 58 atoms): 744 to 3,483 s each on 32 vCPUs (AMD EPYC, Intel Xeon).", "single points in VASP, in rev-vdW-DF2, optB88-vdW, BEEF-vdW, 2 runs (54 to 58 atoms): 1,847 to 1,928 s each on 32 vCPUs (AMD EPYC, Intel Xeon).", "single points in VASP, in rev-vdW-DF2, with spin, 2 runs (54 to 58 atoms): 424 to 708 s each on 32 vCPUs (AMD EPYC)."]}